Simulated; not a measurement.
{"material": "I4₁/amd YSi₂(101) on P-1 HfZrO₄(110) [baddeleyite (110)]", "family": "metals on semiconductors and insulators", "design": {"substrate": "HfZrO4", "film": "YSi2", "fit": 1}, "method": "One abrupt interface between two stoichiometric slabs in vacuum, at 0 K, with the film strained to the substrate. Indices are on the axes of each space group's standard setting. Each crystal was relaxed beforehand in r²SCAN+rVV10 in VASP. The learned potential PET-MAD ranked its faces and endings, and with D3 chose the arrangement, and but for magnetic metals and some other magnets set the film's thinning and inner displacements and each slab's far face, which DFT holds as they are. r²SCAN+rVV10 in our DFT code (PAW, 480 eV, dipole correction) relaxed up to 6 Å on each side of the interface, and the same atoms of each slab alone, for up to three pairs of endings. The values are those of the pair with the highest work of separation less the cost of its two cuts, which is the potential's less what the bare slabs gain in DFT. Band edges are those of the unstrained bulk crystals in HSE06, plus any spin–orbit shift from r²SCAN in VASP, lined up by the atoms' potentials in each slab's middle, and followed to the interface along any field there.", "check_against_measurements": {"summary": "The barriers were compared with published measurements on 249 pairs, whatever face was measured and with a pair's two barriers related by its measured gap, and were 0.45 eV off for electrons and 0.53 for holes (root mean square), with the largest misses on wide gaps. Their differences between two substrates under one metal beat predicting none, though for electrons only narrowly without the gaps of over 5 eV, but those between two metals on one substrate didn't: they were 0.44 eV off against 0.38, though 70% of those measured at 0.2 eV or more had the right sign. The works were compared with those of 62 pairs, mostly from liquid drops on ceramics or glass and then raised by 28% (the median by which the solid metals' calculated surface energies exceed their liquids' measured surface tensions), and were 0.76 J/m² too high on average, most of all on nitrides, SiC and diamond, and their differences were worse than predicting none (1.04 against 0.54 J/m²). The dipole is unchecked. Where two metals' barriers were calculated to differ by 0.65 eV or more, the measured difference was typically a third of that, so a ranking of metals is the calculation's, and may not hold in real contacts. The 25 electron barriers that were calculated at 0.6 eV or less, with 1.5 eV or more for holes, were 0.5 eV too low on average. About a fifth of the library was added after this comparison: most of its magnets, ordered alloys and semimetals, every crystal of over 24 atoms, and those with Pr, Nd or a noble gas. Eleven electron barriers with those metals, seven of them Cr's, were then 0.77 eV off, or 0.43 without Cr on BN, which was 2.2 eV too low. Three more were stopped unfinished.", "properties": {"electron barrier": {"bar": "missed, with an error in a change of substrate of 0.63 eV, against a bar of 0.40 and 1.31 for predicting no change", "least_change_taken_as_resolved": "0.65 eV"}, "hole barrier": {"bar": "missed, with an error in a change of substrate of 0.80 eV, against a bar of 0.40 and 1.71 for predicting no change", "least_change_taken_as_resolved": "0.8 eV"}}, "failed": {"a barrier's change between two metals on one substrate": "an error of 0.44 eV, against a bar of 0.40 and 0.38 for predicting no change", "work of separation": "an error in a change of 1.04 J/m², against a bar of 0.45 and 0.54 for predicting no change"}}, "known_limit": "Against measurements of liquid metals on crystals with a gap, this method's works of separation did worse than predicting no change. They are those of ideal, clean faces, and can be many times the measured ones, above all on diamond, SiC and nitrides.", "warnings": ["HfZrO₄ is a small ordered cell, which stands for a crystal whose mixed atoms are usually disordered. Its gap and band edges may differ from a random one's by a few tenths of an eV.", "Nothing tests how far the two crystals would react in time, or whether this interface could be grown. Other faces, endings or oxygen contents can give very different values."], "substrate": {"formula": "HfZrO4", "space_group": "P-1", "lattice_lengths_A": [5.118, 5.194, 5.295], "face": "(110)", "cells_in_the_ending": 1, "outer_planes_before_relaxing": "ZrO₃, Hf at 0.5 Å, O at 0.8 Å, O at 1.5 Å", "on_the_relaxed_bare_face": "each element's outermost atom lies at a depth of 0.0 Å for O, 0.4 Å for Zr and 0.5 Å for Hf", "hse06_gap_eV": 5.37, "r2scan_rvv10_gap_without_spin_orbit_coupling_eV": 4.29, "spin_orbit_coupling_included": true, "bare_ionisation_energy_eV": 6.95, "bare_electron_affinity_eV": 1.58}, "film": {"formula": "YSi2", "space_group": "I4_1/amd", "lattice_lengths_A": [3.953, 3.953, 14.593], "face": "(101)", "cells_in_the_ending": 1, "outer_planes_before_relaxing": "Y, Si at 0.6 Å, Si at 1.3 Å, Si at 1.6 Å", "on_the_relaxed_bare_face": "each element's outermost atom lies at a depth of 0.0 Å for Y and 0.2 Å for Si", "note": "The lattice lengths are the unstrained crystal's, and the bare levels the strained film's.", "bare_work_function_eV": 2.8}, "fit": "4 cells of YSi₂(101) on 3 of HfZrO₄(110), with [13-1] along [1-11], in 114.9 Å² and 276 atoms; the film is strained by +0.7% and −4.5% in the plane and +2.7% along its normal", "values": {"electron_barrier_eV": 1.11, "hole_barrier_eV": 4.25, "work_of_separation_J_per_m2": 1.51, "shortest_distance_across_A": 2.17, "interface_dipole_eV": 0.1}, "standard_errors": {}, "definitions": {"electron_barrier_eV": "The substrate's conduction edge less the Fermi level.", "hole_barrier_eV": "The Fermi level less the substrate's valence edge.", "work_of_separation_J_per_m2": "The energy to part the interface into two relaxed slabs, with the film still strained.", "shortest_distance_across_A": "The shortest distance between an atom of the substrate and one of the film.", "interface_dipole_eV": "How far joining raises the film's levels against the substrate's, from where a common vacuum level puts them."}, "search": ["the learned potential PET-MAD, with D3's dispersion, relaxed 48 placings of 3 pairs of endings, and has a work of separation of 1.74 J/m² for this one", "HfZrO₄ ends, before relaxing and in one cell of its face, in ZrO₃, Hf at 0.5 Å, O at 0.8 Å, O at 1.5 Å", "YSi₂ ends, before relaxing and in one cell of its face, in Y, Si at 0.6 Å, Si at 1.3 Å, Si at 1.6 Å", "HfZrO₄'s indices are on its ordered cell's axes, and its (110) is the (110) face of its parent baddeleyite"], "other_endings": ["in the same DFT with YSi₂ ending in Si, Y at 0.6 Å, Y at 1.6 Å, Si at 2.2 Å, which ranks 0.16 J/m² behind: electron barrier 0.99 eV, hole barrier 4.37 eV, dipole +1.16 eV and work of separation 1.28 J/m², with a bare work function of 3.74 eV for YSi₂ and Si–O nearest across (its joined cell's furthest atom, of Si, moved 1.24 Å; less sure, for a rearranged joined cell)", "in the same DFT with YSi₂ ending in Si, Si at 0.3 Å, Si at 1.0 Å, Y at 1.6 Å, which ranks 0.52 J/m² behind: electron barrier 1.54 eV, hole barrier 3.82 eV, dipole +1.64 eV and work of separation 0.94 J/m², with a bare work function of 4.77 eV for YSi₂ and Si–O nearest across (its joined cell's furthest atom, of Si, moved 0.70 Å)"], "bonding": "shortest distance across 2.17 Å (Y–O, the film's atom first); contacts within 1.17 times their covalent radii and 0.7 Å of both atoms' shortest: Y–O 6.1 per nm² at 2.17–2.70 Å, Si–Zr 3.5 per nm² at 2.82–3.23 Å, Si–Hf 1.7 per nm² at 3.26 Å", "structure": {"cell_A": [[6.115, 7.237, 0.0], [-9.769, 7.237, 0.0], [0.0, 0.0, 46.08]], "symbols": "O O O Zr Hf O O Hf Zr O O O O O O Zr Hf O O Hf Zr O O O O O O Zr Hf O O Hf Zr O O O O O O Zr Hf O O Hf Zr O O O O O O Zr Hf O O Hf Zr O O O O O O Zr Hf O O Hf Zr O O O O O O Zr Hf O O Hf Zr O O O O O O Zr Hf O O Hf Zr O O O O O O Zr Hf O O Hf Zr O O O O O O Zr Hf O O Hf Zr O O O O O O Zr Hf O O Hf Zr O O O O O O Zr Hf O O Hf Zr O O O O O O Zr Hf O O Hf Zr O O O O O O Zr Hf O O Hf Zr O O O O O O Zr Hf O O Hf Zr O O O Y Si Si Si Si Y Y Si Si Si Si Y Y Si Si Si Si Y Y Si Si Si Si Y Y Si Si Si Si Y Y Si Si Si Si Y Y Si Si Si Si Y Y Si Si Si Si Y Y Si Si Si Si Y Y Si Si Si Si Y Y Si Si Si Si Y Y Si Si Si Si Y Y Si Si Si Si Y Y Si Si Si Si Y Y Si Si Si Si Y Y Si Si Si Si Y", "substrate_atoms": 180, "positions_from_the_learned_potential_A": [[-1.91, 11.41, 6.69], [-5.51, 4.26, 6.74], [-8.31, 7.14, 6.82], [-0.57, 9.81, 7.05], [-6.78, 5.89, 7.2], [-0.43, 7.72, 7.02], [-4.19, 9.51, 8.17], [-3.22, 11.31, 8.32], [-4.05, 7.47, 8.45], [-1.57, 9.94, 8.71], [-5.31, 5.78, 8.78], [-1.82, 12.92, 8.89], [-2.86, 7.9, 10.25], [-0.22, 7.99, 10.32], [-3.22, 10.87, 10.4], [-6.7, 6.22, 10.56], [-1.51, 9.62, 10.74], [-0.58, 11.42, 10.99], [-4.96, 5.94, 11.71], [-4.08, 7.76, 12.02], [-4.96, 3.95, 12.21], [-7.62, 6.56, 12.33], [-0.08, 9.4, 12.43], [-2.72, 9.46, 12.48], [-2.86, 11.64, 13.88], [-0.21, 11.7, 13.93], [-4.09, 7.31, 14.03], [-1.44, 9.92, 14.15], [-7.63, 6.11, 14.33], [-1.45, 7.92, 14.64], [0.33, 9.66, 15.34], [-4.91, 4.24, 15.65], [0.32, 7.67, 15.84], [-2.34, 10.28, 15.96], [-6.21, 5.88, 16.05], [-2.74, 13.18, 16.1], [-3.7, 8.13, 17.51], [-1.05, 8.19, 17.55], [-4.92, 3.79, 17.65], [-7.57, 6.4, 17.77], [-2.35, 9.83, 17.96], [-1.46, 11.64, 18.27], [-5.86, 6.17, 19.05], [0.37, 7.96, 19.24], [0.27, 11.38, 19.4], [-8.52, 6.7, 19.6], [-0.93, 9.59, 19.71], [-3.56, 9.67, 19.74], [-3.75, 11.83, 21.12], [-1.09, 11.78, 21.19], [0.52, 7.76, 21.3], [-2.37, 10.12, 21.45], [-8.48, 6.32, 21.65], [-2.23, 8.12, 21.87], [-0.74, 9.91, 23.04], [-5.76, 4.46, 22.76], [-0.52, 7.72, 23.0], [-3.29, 10.54, 23.32], [-7.04, 6.01, 23.21], [-3.68, 13.39, 23.24], [2.57, 4.17, 6.69], [-4.69, 11.5, 6.74], [2.28, 7.14, 6.82], [-5.87, 9.81, 7.05], [3.81, 5.89, 7.2], [-5.73, 7.72, 7.02], [0.28, 2.27, 8.17], [1.25, 4.07, 8.32], [-9.34, 7.47, 8.45], [-6.86, 9.94, 8.71], [-4.49, 13.01, 8.78], [2.65, 5.69, 8.89], [-8.16, 7.9, 10.25], [-5.52, 7.99, 10.32], [1.25, 3.63, 10.4], [3.89, 6.22, 10.56], [-6.81, 9.62, 10.74], [-5.88, 11.42, 10.99], [-4.14, 13.18, 11.71], [0.4, 0.52, 12.02], [-4.14, 11.18, 12.21], [2.97, 6.56, 12.33], [-5.37, 9.4, 12.43], [1.75, 2.22, 12.48], [1.61, 4.41, 13.88], [-5.51, 11.7, 13.93], [-9.38, 7.31, 14.03], [-6.74, 9.92, 14.15], [2.96, 6.11, 14.33], [-6.75, 7.92, 14.64], [-4.97, 9.66, 15.34], [-4.09, 11.48, 15.65], [-4.98, 7.67, 15.84], [2.14, 3.04, 15.96], [4.38, 5.88, 16.05], [1.74, 5.94, 16.1], [-8.99, 8.13, 17.51], [-6.34, 8.19, 17.55], [-4.1, 11.03, 17.65], [3.02, 6.4, 17.77], [2.13, 2.59, 17.96], [3.01, 4.4, 18.27], [4.72, 6.17, 19.09], [-4.91, 7.96, 19.27], [-5.01, 11.36, 19.42], [2.07, 6.72, 19.58], [-6.22, 9.59, 19.72], [0.93, 2.44, 19.74], [0.74, 4.6, 21.08], [3.38, 4.5, 21.23], [-4.81, 7.69, 21.34], [2.11, 2.84, 21.46], [2.12, 6.32, 21.6], [-7.46, 8.09, 21.88], [-5.91, 9.89, 23.17], [-4.94, 11.76, 22.84], [-5.82, 7.67, 23.08], [1.06, 3.14, 23.21], [3.55, 6.11, 23.13], [0.81, 6.1, 23.16], [-2.73, 4.17, 6.69], [-0.22, 4.26, 6.74], [-3.02, 7.14, 6.82], [-1.39, 2.58, 7.05], [-1.48, 5.89, 7.2], [4.86, 7.72, 7.02], [1.1, 9.51, 8.17], [-4.04, 4.07, 8.32], [1.25, 7.47, 8.45], [-2.39, 2.7, 8.71], [-0.02, 5.78, 8.78], [-2.64, 5.69, 8.89], [2.43, 7.9, 10.25], [5.07, 7.99, 10.32], [-4.04, 3.63, 10.4], [-1.41, 6.22, 10.56], [-2.33, 2.38, 10.74], [-1.41, 4.19, 10.99], [0.34, 5.94, 11.71], [1.22, 7.76, 12.02], [0.33, 3.95, 12.21], [-2.32, 6.56, 12.33], [-0.9, 2.16, 12.43], [2.57, 9.46, 12.48], [-3.68, 4.41, 13.88], [-1.04, 4.47, 13.93], [1.21, 7.31, 14.03], [-2.26, 2.68, 14.15], [-2.33, 6.11, 14.33], [3.84, 7.92, 14.64], [-0.5, 2.43, 15.34], [0.39, 4.24, 15.65], [-0.5, 0.43, 15.84], [-3.16, 3.04, 15.96], [-0.91, 5.88, 16.05], [-3.56, 5.94, 16.1], [1.6, 8.13, 17.51], [4.25, 8.19, 17.55], [0.38, 3.79, 17.65], [-2.28, 6.4, 17.77], [-3.17, 2.59, 17.96], [-2.29, 4.4, 18.27], [-0.56, 6.16, 19.06], [-0.43, 0.72, 19.26], [-0.52, 4.13, 19.41], [-3.21, 6.72, 19.6], [-1.75, 2.35, 19.7], [1.72, 9.67, 19.7], [-4.57, 4.62, 21.06], [-1.91, 4.5, 21.22], [-0.28, 0.56, 21.33], [-3.2, 2.86, 21.32], [-3.19, 6.31, 21.63], [3.13, 8.15, 21.84], [-1.52, 2.72, 23.44], [-0.47, 4.51, 22.79], [4.76, 7.76, 23.03], [-4.21, 3.13, 23.09], [-1.74, 6.07, 23.2], [-4.49, 6.05, 23.24], [-5.56, 10.37, 39.39], [-5.71, 5.2, 39.18], [-5.6, 7.46, 38.57], [-7.58, 8.61, 38.1], [0.41, 10.87, 37.38], [-7.65, 5.87, 36.8], [-5.57, 9.17, 35.79], [0.44, 11.43, 35.15], [-5.62, 6.41, 34.54], [-7.6, 7.56, 34.18], [-7.55, 9.8, 33.52], [-1.54, 12.04, 32.88], [-5.59, 8.18, 31.92], [2.25, 3.18, 31.27], [-5.64, 5.42, 30.62], [-7.62, 6.54, 30.34], [-7.56, 8.75, 29.67], [-1.57, 11.03, 29.03], [-5.61, 7.06, 28.05], [-7.57, 9.31, 27.43], [-5.66, 4.38, 26.24], [-1.58, 12.73, 26.47], [-7.55, 7.7, 25.69], [-5.61, 9.84, 25.42], [0.24, 3.13, 39.39], [-3.56, 12.44, 39.18], [-9.57, 7.46, 38.57], [-1.78, 1.38, 38.1], [-3.56, 10.87, 37.38], [4.27, 5.87, 36.8], [0.23, 1.94, 35.79], [-3.53, 11.43, 35.15], [-3.48, 13.65, 34.54], [4.31, 7.56, 34.18], [-1.75, 2.56, 33.52], [-5.51, 12.04, 32.88], [0.21, 0.94, 31.92], [-1.72, 3.18, 31.27], [-3.5, 12.66, 30.62], [4.28, 6.54, 30.25], [-1.78, 1.54, 29.65], [-5.55, 10.99, 29.04], [-9.57, 7.13, 28.1], [-1.72, 2.14, 27.42], [-3.58, 11.56, 26.89], [4.26, 5.37, 26.05], [4.43, 7.7, 25.81], [0.3, 2.61, 25.25], [-3.73, 3.13, 39.39], [2.23, 5.2, 39.18], [2.34, 7.46, 38.57], [0.37, 8.61, 38.1], [2.24, 3.63, 37.38], [0.3, 5.87, 36.8], [2.37, 9.17, 35.79], [2.26, 4.2, 35.15], [2.32, 6.41, 34.54], [0.34, 7.56, 34.18], [0.39, 9.8, 33.52], [0.29, 4.8, 32.88], [2.36, 8.18, 31.92], [0.42, 10.42, 31.27], [2.3, 5.42, 30.62], [0.33, 6.59, 30.24], [0.4, 8.83, 29.56], [0.27, 3.79, 29.02], [2.32, 7.17, 27.96], [0.38, 9.48, 27.29], [2.24, 4.37, 26.81], [0.31, 5.52, 26.08], [0.45, 7.87, 25.62], [-3.43, 2.7, 25.04], [-1.59, 10.37, 39.39], [-1.74, 5.2, 39.18], [-1.63, 7.46, 38.57], [-3.6, 8.61, 38.1], [-1.73, 3.63, 37.38], [-3.68, 5.87, 36.8], [-1.6, 9.17, 35.79], [-1.71, 4.2, 35.15], [-1.65, 6.41, 34.54], [-3.63, 7.56, 34.18], [-3.58, 9.8, 33.52], [-3.69, 4.8, 32.88], [-1.61, 8.18, 31.92], [-3.55, 10.42, 31.27], [-1.67, 5.42, 30.62], [-3.64, 6.56, 30.3], [-3.58, 8.76, 29.63], [-3.7, 3.81, 28.99], [-1.58, 7.16, 28.01], [-3.57, 9.27, 27.35], [-1.64, 4.39, 26.76], [-3.62, 5.55, 26.41], [-3.62, 7.72, 25.51], [-1.88, 10.08, 25.0]], "relaxed_positions_A": [[-1.91, 11.41, 6.69], [-5.51, 4.26, 6.74], [-8.31, 7.14, 6.82], [-0.57, 9.81, 7.05], [-6.78, 5.89, 7.2], [-0.43, 7.72, 7.02], [-4.19, 9.51, 8.17], [-3.22, 11.31, 8.32], [-4.05, 7.47, 8.45], [-1.57, 9.94, 8.71], [-5.31, 5.78, 8.78], [-1.82, 12.92, 8.89], [-2.86, 7.9, 10.25], [-0.22, 7.99, 10.32], [-3.22, 10.87, 10.4], [-6.7, 6.22, 10.56], [-1.51, 9.62, 10.74], [-0.58, 11.42, 10.99], [-4.96, 5.94, 11.71], [-4.08, 7.76, 12.02], [-4.96, 3.95, 12.21], [-7.62, 6.56, 12.33], [-0.08, 9.4, 12.43], [-2.72, 9.46, 12.48], [-2.86, 11.64, 13.88], [-0.21, 11.7, 13.93], [-4.09, 7.31, 14.03], [-1.44, 9.92, 14.15], [-7.63, 6.11, 14.33], [-1.45, 7.92, 14.64], [0.33, 9.66, 15.34], [-4.91, 4.24, 15.65], [0.32, 7.67, 15.84], [-2.34, 10.28, 15.96], [-6.21, 5.88, 16.05], [-2.74, 13.18, 16.1], [-3.7, 8.13, 17.51], [-1.05, 8.19, 17.55], [-4.92, 3.79, 17.65], [-7.57, 6.4, 17.77], [-2.35, 9.83, 17.96], [-1.46, 11.64, 18.27], [-5.84, 6.16, 19.02], [0.37, 7.96, 19.26], [0.27, 11.37, 19.43], [-8.5, 6.7, 19.58], [-0.92, 9.59, 19.68], [-3.56, 9.68, 19.73], [-3.75, 11.84, 21.11], [-1.09, 11.78, 21.18], [0.5, 7.74, 21.29], [-2.37, 10.12, 21.48], [-8.48, 6.32, 21.65], [-2.22, 8.11, 21.82], [-0.78, 9.9, 23.01], [-5.76, 4.44, 22.79], [-0.54, 7.72, 23.01], [-3.29, 10.55, 23.29], [-7.05, 6.01, 23.19], [-3.68, 13.41, 23.23], [2.57, 4.17, 6.69], [-4.69, 11.5, 6.74], [2.28, 7.14, 6.82], [-5.87, 9.81, 7.05], [3.81, 5.89, 7.2], [-5.73, 7.72, 7.02], [0.28, 2.27, 8.17], [1.25, 4.07, 8.32], [-9.34, 7.47, 8.45], [-6.86, 9.94, 8.71], [-4.49, 13.01, 8.78], [2.65, 5.69, 8.89], [-8.16, 7.9, 10.25], [-5.52, 7.99, 10.32], [1.25, 3.63, 10.4], [3.89, 6.22, 10.56], [-6.81, 9.62, 10.74], [-5.88, 11.42, 10.99], [-4.14, 13.18, 11.71], [0.4, 0.52, 12.02], [-4.14, 11.18, 12.21], [2.97, 6.56, 12.33], [-5.37, 9.4, 12.43], [1.75, 2.22, 12.48], [1.61, 4.41, 13.88], [-5.51, 11.7, 13.93], [-9.38, 7.31, 14.03], [-6.74, 9.92, 14.15], [2.96, 6.11, 14.33], [-6.75, 7.92, 14.64], [-4.97, 9.66, 15.34], [-4.09, 11.48, 15.65], [-4.98, 7.67, 15.84], [2.14, 3.04, 15.96], [4.38, 5.88, 16.05], [1.74, 5.94, 16.1], [-8.99, 8.13, 17.51], [-6.34, 8.19, 17.55], [-4.1, 11.03, 17.65], [3.02, 6.4, 17.77], [2.13, 2.59, 17.96], [3.01, 4.4, 18.27], [4.74, 6.16, 19.05], [-4.91, 7.96, 19.29], [-5.01, 11.36, 19.45], [2.09, 6.72, 19.56], [-6.21, 9.59, 19.69], [0.93, 2.44, 19.73], [0.75, 4.59, 21.09], [3.39, 4.53, 21.2], [-4.81, 7.69, 21.32], [2.14, 2.84, 21.51], [2.11, 6.31, 21.6], [-7.46, 8.08, 21.84], [-5.94, 9.9, 23.08], [-4.94, 11.77, 22.84], [-5.84, 7.66, 23.09], [1.04, 3.12, 23.2], [3.54, 6.12, 23.11], [0.81, 6.11, 23.15], [-2.73, 4.17, 6.69], [-0.22, 4.26, 6.74], [-3.02, 7.14, 6.82], [-1.39, 2.58, 7.05], [-1.48, 5.89, 7.2], [4.86, 7.72, 7.02], [1.1, 9.51, 8.17], [-4.04, 4.07, 8.32], [1.25, 7.47, 8.45], [-2.39, 2.7, 8.71], [-0.02, 5.78, 8.78], [-2.64, 5.69, 8.89], [2.43, 7.9, 10.25], [5.07, 7.99, 10.32], [-4.04, 3.63, 10.4], [-1.41, 6.22, 10.56], [-2.33, 2.38, 10.74], [-1.41, 4.19, 10.99], [0.34, 5.94, 11.71], [1.22, 7.76, 12.02], [0.33, 3.95, 12.21], [-2.32, 6.56, 12.33], [-0.9, 2.16, 12.43], [2.57, 9.46, 12.48], [-3.68, 4.41, 13.88], [-1.04, 4.47, 13.93], [1.21, 7.31, 14.03], [-2.26, 2.68, 14.15], [-2.33, 6.11, 14.33], [3.84, 7.92, 14.64], [-0.5, 2.43, 15.34], [0.39, 4.24, 15.65], [-0.5, 0.43, 15.84], [-3.16, 3.04, 15.96], [-0.91, 5.88, 16.05], [-3.56, 5.94, 16.1], [1.6, 8.13, 17.51], [4.25, 8.19, 17.55], [0.38, 3.79, 17.65], [-2.28, 6.4, 17.77], [-3.17, 2.59, 17.96], [-2.29, 4.4, 18.27], [-0.55, 6.16, 19.03], [-0.42, 0.71, 19.28], [-0.51, 4.12, 19.43], [-3.19, 6.71, 19.58], [-1.73, 2.36, 19.68], [1.73, 9.67, 19.71], [-4.55, 4.6, 21.07], [-1.89, 4.52, 21.2], [-0.3, 0.53, 21.31], [-3.18, 2.87, 21.37], [-3.2, 6.32, 21.63], [3.13, 8.14, 21.77], [-1.56, 2.72, 23.31], [-0.46, 4.51, 22.8], [4.74, 7.77, 23.02], [-4.24, 3.07, 23.08], [-1.75, 6.07, 23.17], [-4.5, 6.05, 23.22], [-5.61, 10.34, 39.42], [-5.75, 5.17, 39.21], [-5.64, 7.44, 38.6], [-7.62, 8.59, 38.13], [0.37, 10.84, 37.41], [-7.69, 5.85, 36.83], [-5.61, 9.15, 35.82], [0.39, 11.41, 35.18], [-5.67, 6.39, 34.57], [-7.64, 7.53, 34.21], [-7.59, 9.77, 33.56], [-1.59, 12.01, 32.91], [-5.63, 8.15, 31.95], [2.2, 3.15, 31.3], [-5.69, 5.4, 30.65], [-7.67, 6.53, 30.35], [-7.58, 8.74, 29.68], [-1.62, 11.02, 29.05], [-5.63, 7.09, 28.07], [-7.58, 9.32, 27.44], [-5.68, 4.45, 26.05], [-1.59, 12.76, 26.48], [-7.61, 7.71, 25.67], [-5.65, 9.85, 25.4], [0.19, 3.11, 39.42], [-3.61, 12.41, 39.21], [-9.62, 7.44, 38.6], [-1.82, 1.35, 38.13], [-3.61, 10.84, 37.41], [4.22, 5.85, 36.83], [0.18, 1.91, 35.82], [-3.58, 11.41, 35.18], [-3.52, 13.62, 34.57], [4.27, 7.53, 34.21], [-1.8, 2.54, 33.56], [-5.56, 12.01, 32.91], [0.17, 0.91, 31.95], [-1.77, 3.15, 31.3], [-3.54, 12.64, 30.65], [4.24, 6.52, 30.26], [-1.79, 1.53, 29.66], [-5.59, 10.99, 29.04], [-9.6, 7.14, 28.11], [-1.75, 2.17, 27.44], [-3.62, 11.59, 26.88], [4.23, 5.36, 25.94], [4.37, 7.71, 25.85], [0.28, 2.63, 25.29], [-3.78, 3.11, 39.42], [2.19, 5.17, 39.21], [2.3, 7.44, 38.6], [0.32, 8.59, 38.13], [2.19, 3.61, 37.41], [0.25, 5.85, 36.83], [2.33, 9.15, 35.82], [2.22, 4.17, 35.18], [2.28, 6.39, 34.57], [0.3, 7.53, 34.21], [0.35, 9.77, 33.56], [0.24, 4.78, 32.91], [2.31, 8.15, 31.95], [0.37, 10.39, 31.3], [2.25, 5.4, 30.65], [0.28, 6.58, 30.27], [0.39, 8.83, 29.53], [0.25, 3.81, 29.02], [2.29, 7.19, 28.01], [0.36, 9.6, 27.29], [2.2, 4.39, 26.8], [0.28, 5.53, 26.04], [0.37, 7.92, 25.68], [-3.51, 2.72, 25.09], [-1.63, 10.34, 39.42], [-1.78, 5.17, 39.21], [-1.67, 7.44, 38.6], [-3.65, 8.59, 38.13], [-1.78, 3.61, 37.41], [-3.72, 5.85, 36.83], [-1.64, 9.15, 35.82], [-1.75, 4.17, 35.18], [-1.7, 6.39, 34.57], [-3.67, 7.53, 34.21], [-3.62, 9.77, 33.56], [-3.73, 4.78, 32.91], [-1.66, 8.15, 31.95], [-3.6, 10.39, 31.3], [-1.72, 5.4, 30.65], [-3.69, 6.55, 30.31], [-3.61, 8.77, 29.63], [-3.7, 3.82, 29.0], [-1.62, 7.2, 28.03], [-3.61, 9.3, 27.35], [-1.67, 4.42, 26.76], [-3.65, 5.6, 26.39], [-3.67, 7.77, 25.48], [-1.88, 10.1, 25.04]], "largest_force_eV_per_A": 0.044}, "run_times": ["structure search with the learned potential PET-MAD and D3 (276 atoms): 842 s on 16 vCPUs (AMD EPYC).", "r²SCAN+rVV10 potentials and edges of a bulk crystal in our DFT code (12 atoms): 6 s on 16 vCPUs (AMD EPYC).", "HSE06 band edges of a bulk crystal in our DFT code (12 atoms): 9 s on 16 vCPUs (AMD EPYC).", "r²SCAN+rVV10 relaxation of a slab in our DFT code, 7 runs (96 to 276 atoms): 82 to 2,984 s each on 16 vCPUs (AMD EPYC, Intel Xeon).", "r²SCAN+rVV10 single point of a slab in our DFT code, 3 runs (276 atoms): 395 to 545 s each on 60 vCPUs (AMD EPYC, Intel Xeon).", "r²SCAN+rVV10 single point of a slab in our DFT code, 4 runs (96 to 180 atoms): 118 to 572 s each on 16 vCPUs (AMD EPYC)."]}